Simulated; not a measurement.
{"property": "how strain changes a point defect's energies", "host": "hexagonal La2O3", "formula": "La2O3", "defect": "Y on a site of La paired with Y on a site of La", "symbol": "Y_La–Y_La", "method": "Plane-wave PAW DFT, in a supercell of 120 sites with one k-point away from Γ, Gaussian smearing of 0.01 eV and no symmetry, at 0 K and without vibrations, dispersion or spin–orbit coupling. Each charge starts from its own lowest site, structure and spin, which a search of many sites, rebonded shapes and random moves had found in r²SCAN and HSE06, without strain and with an older build. HSE06 relaxed the atoms to 0.005 eV/Å without strain, and to 0.01 at each strain of the series. DD-r²SCAN and r²SCAN each moved the atoms again, without strain. Each method has its own lattice and elastic constants, and its cutoff's middle is 510 eV in HSE06, 570 eV in DD-r²SCAN and 570 eV in r²SCAN. DD-r²SCAN is a dielectric-dependent global hybrid on r²SCAN, whose 22.5% of exact exchange is the inverse of r²SCAN's optical permittivity. Each relaxed cell was searched for lower electronic states, with an open shell's net spin held. A strained one starts from the unstrained structure and magnetic order, so another form may come lower under strain. Dipoles come from the stress less the perfect supercell's, averaged over the defect's own symmetry. Charged formation energies have Kumagai and Oba's correction, with r²SCAN's static permittivity and its slope in the strain. Their dipoles take the band edge's own slope, in place of the program's estimated offset.", "known_error": "Against measurements, and as a share of their mean size, HSE06 missed the volumes of 12 dopants in Si, Ge, GaAs and diamond by 20% on average, the pressure shifts of 16 levels in Si, Ge, GaAs and InP by 19%, and the traceless dipoles of 6 defects in Si and diamond by 26%, with every clear sign right. Most of those levels' shifts are largely the band's own. No other host was checked, and so no oxide or nitride.", "definitions": "Strain and stress are positive in tension. The conventional cell's a lies along x and its b in the plane of x and y, and tensors are listed as xx, yy, zz, yz, xz and xy. The elastic dipole is minus the formation energy's slope in the strain, with the atoms' chemical potentials fixed. The relaxation volume is that energy's slope in the pressure, where 1 Å³ is 6.24 meV/GPa. It's the crystal's change of volume at a fixed number of sites. An atom's listed neighbours are only its nearest, and may leave out bonds that are over about a tenth longer. A charged defect's values depend on where its electrons go, and have the Fermi level tied to the valence band's top unless they name the conduction band. Where a strain splits either edge, dipoles and slopes take its mean, while the series takes the highest valence state and the lowest conduction one. In this host two valleys of the valence band's top are nearly level, so its slope is a blend of theirs. Under biaxial strain the crystal is a film on the named plane with a free face, and under uniaxial stress a bar along the named direction with free sides, both by linear elasticity. Slopes are for the printed orientation under each equivalent plane or direction. The series takes at each sign the one that lowers the energy most, as if the defect could turn. Each charge is oriented and turned by itself, so the difference of two charges' printed slopes needn't be a level's. The values hold only for the printed form and its copies under the host's symmetry. Any form on an unlike site or along an unlike bond wasn't strained, though it can lie close in energy and have slopes of the other sign.", "notes": ["All the methods share a supercell and k-point that needn't have the host's symmetry. Where an unpaired electron has nearly equal orbitals to choose from, that can pick one or turn the dipole."], "host_crystal": {"space_group": "P-3m1", "a_b_c_Å": {"HSE06": [3.919, 3.919, 6.139], "DD-r²SCAN": [3.923, 3.923, 6.111], "r²SCAN": [3.935, 3.935, 6.127]}, "volume_per_atom_Å3": {"HSE06": 16.33, "DD-r²SCAN": 16.29, "r²SCAN": 16.43}, "bulk_modulus_GPa": {"HSE06": 117, "DD-r²SCAN": 121, "r²SCAN": 116}, "elastic_constants_in_HSE06_GPa": {"C11": 215, "C12": 127, "C13": 83, "C14": 35, "C24": -35, "C33": 138, "C44": 63, "C56": 35, "C66": 44}, "band_gap_eV": {"HSE06": 5.28, "DD-r²SCAN": 6.05, "r²SCAN": 4.23}, "gap_under_pressure_meV_per_GPa": {"HSE06": 5.2, "DD-r²SCAN": 3.0, "r²SCAN": 1.8}, "dipole_to_add_per_unit_charge_for_the_conduction_band_in_HSE06_eV": [3.6, 3.6, -1.3, 0.0, 0.0, 0.0]}, "states": [{"charge": 1, "net_spin_μB": 1, "structure_in_HSE06": {"point_group_within_0.04_Å": "m", "in_words": "One Y has 4 O at 2.22 to 2.27 Å and 2 O at 2.49 to 2.56 Å, and lies on a site of La, which in the perfect crystal has 7 neighbours at a mean 2.53 Å. One Y has 4 O at 2.22 to 2.27 Å and 2 O at 2.49 to 2.57 Å, and lies on a site of La, which in the perfect crystal has 7 neighbours at a mean 2.53 Å. The host's other largest moves are O by 0.40 Å and O by 0.38 Å. The largest moments, in μB, are 0.58 on O and 0.36 on O.", "nearest_atoms_Å": ["Y 1.02 1.77 0.00", "Y -1.02 -1.77 0.00", "O 2.93 2.75 -0.56", "O -0.88 2.76 -0.56", "O -2.83 -0.61 -0.56", "O -0.92 -3.92 -0.57", "O 0.83 -0.48 -0.28", "O 1.03 1.65 -2.27", "O -0.91 -1.71 -2.27", "O 1.01 3.72 1.54", "O -2.73 -2.74 1.53", "O -0.65 0.38 1.36"]}, "Bader_charges_and_volumes_in_HSE06": "Y +2.23 e and 13.1 Å³; Y +2.23 e and 13.1 Å³; the perfect host's La +2.13 e and 18.6 Å³; the perfect host's O -1.42 e and 14.8 Å³", "elastic_dipole_eV": {"HSE06": [-9.8, -8.4, -6.2, -1.2, 2.1, 1.2], "DD-r²SCAN": [-11.1, -9.3, -7.5, -1.2, 2.0, 1.6], "r²SCAN": [-11.6, -10.0, -6.7, -1.1, 1.8, 1.4]}, "relaxation_volume_Å3": {"HSE06": -10.0, "DD-r²SCAN": -11.3, "r²SCAN": -11.4}, "relaxation_volume_with_the_Fermi_level_at_the_conduction_band_Å3": {"HSE06": -9.1, "DD-r²SCAN": -10.8, "r²SCAN": -11.1}, "slopes_of_the_formation_energy": {"meV_per_%_of_biaxial_strain": {"(0 0 1)": {"HSE06": 107, "DD-r²SCAN": 109, "r²SCAN": 131}}, "meV_per_%_of_strain_under_uniaxial_stress": {"[1 0 0], [0 1 0]": {"HSE06": 19, "DD-r²SCAN": 27, "r²SCAN": 30}, "[1 1 0]": {"HSE06": 17, "DD-r²SCAN": 10, "r²SCAN": 16}}}}, {"charge": 0, "net_spin_μB": 0, "structure_in_HSE06": {"point_group_within_0.1_Å": "2/m", "in_words": "One Y has 4 O at 2.22 to 2.33 Å and 3 O at 2.61 to 2.75 Å, and lies on a site of La, which in the perfect crystal has 7 neighbours at a mean 2.53 Å. A second has the same distances.", "nearest_atoms_Å": ["Y 0.00 -1.09 -1.48", "Y 0.00 1.09 1.47", "O 0.00 -1.04 0.85", "O 0.00 1.04 -0.86", "O 1.86 -2.21 -0.91", "O 1.86 2.21 0.89", "O -1.86 -2.21 -0.91", "O -1.86 2.21 0.89", "O 1.82 -0.05 -3.03", "O 1.82 0.05 3.02", "O -1.82 -0.05 -3.03", "O -1.82 0.05 3.01", "O 0.00 -3.32 -3.09", "O 0.00 3.32 3.07"]}, "Bader_charges_and_volumes_in_HSE06": "Y +2.23 e and 13.2 Å³; Y +2.23 e and 13.2 Å³", "elastic_dipole_eV": {"HSE06": [-12.5, -12.4, -8.6, 0.2, 0.0, 0.0], "DD-r²SCAN": [-13.4, -13.4, -9.2, 0.1, 0.0, 0.0], "r²SCAN": [-12.7, -12.7, -8.8, 0.0, 0.0, 0.0]}, "relaxation_volume_Å3": {"HSE06": -13.8, "DD-r²SCAN": -14.3, "r²SCAN": -14.2}, "slopes_of_the_formation_energy": {"meV_per_%_of_biaxial_strain": {"(0 0 1)": {"HSE06": 145, "DD-r²SCAN": 152, "r²SCAN": 142}}, "meV_per_%_of_strain_under_uniaxial_stress": {"[1 0 0]": {"HSE06": 27, "DD-r²SCAN": 30, "r²SCAN": 28}, "[1 1 0], [0 1 0]": {"HSE06": 23, "DD-r²SCAN": 29, "r²SCAN": 27}}}}, {"charge": -1, "net_spin_μB": 1, "structure_in_HSE06": {"point_group_within_0.04_Å": "1", "in_words": "One Y has 6 O at 2.23 to 2.55 Å and 1 O at 2.76 Å, and lies on a site of La, which in the perfect crystal has 7 neighbours at a mean 2.53 Å. One Y has 6 O at 2.21 to 2.60 Å, and lies 0.16 Å from a site of La, which in the perfect crystal has 7 neighbours at a mean 2.53 Å.", "nearest_atoms_Å": ["Y -0.02 -1.03 1.56", "Y 0.02 1.03 -1.58", "O 0.09 1.08 2.20", "O 0.01 -1.09 -2.25", "O -1.83 -2.30 2.05", "O 1.89 2.17 -2.17", "O -1.86 2.16 -2.15", "O 1.88 -2.23 2.05", "O 0.09 -1.18 3.90", "O 0.01 1.10 -3.96", "O -1.67 -0.03 0.00", "O 1.73 0.00 -0.05", "O 0.03 3.29 0.00"]}, "Bader_charges_and_volumes_in_HSE06": "Y +2.23 e and 13.1 Å³; Y +2.20 e and 13.4 Å³", "elastic_dipole_eV": {"HSE06": [-8.1, -7.8, -8.0, 1.0, -0.1, 0.1], "DD-r²SCAN": [-9.0, -8.9, -8.9, 0.9, -0.1, 0.1], "r²SCAN": [-8.2, -8.2, -9.3, 0.8, -0.1, 0.1]}, "relaxation_volume_Å3": {"HSE06": -10.9, "DD-r²SCAN": -11.8, "r²SCAN": -12.3}, "relaxation_volume_with_the_Fermi_level_at_the_conduction_band_Å3": {"HSE06": -11.8, "DD-r²SCAN": -12.3, "r²SCAN": -12.6}, "slopes_of_the_formation_energy": {"meV_per_%_of_biaxial_strain": {"(0 0 1)": {"HSE06": 63, "DD-r²SCAN": 67, "r²SCAN": 46}}, "meV_per_%_of_strain_under_uniaxial_stress": {"[1 0 0]": {"HSE06": 23, "DD-r²SCAN": 22, "r²SCAN": 15}, "[1 1 0]": {"HSE06": 2, "DD-r²SCAN": 6, "r²SCAN": 4}, "[0 1 0]": {"HSE06": 7, "DD-r²SCAN": 11, "r²SCAN": 8}}}}], "levels": [{"transition": "(+1/0)", "notes": ["These charges' lowest forms are different centres, on unlike sites, along unlike axes or with their parts exchanged. So this level and its shifts hold only if the defect can move from one to the other.", "In r²SCAN it lies outside the gap."], "above_the_valence_band_eV": {"HSE06": 0.55, "DD-r²SCAN": 0.99, "r²SCAN": -0.05}, "growth_of_its_distance_from_the_valence_band_meV_per_GPa": {"HSE06": -24, "DD-r²SCAN": -19, "r²SCAN": -18}, "growth_of_its_distance_from_the_conduction_band_meV_per_GPa": {"HSE06": 29, "DD-r²SCAN": 22, "r²SCAN": 19}}, {"transition": "(0/-1)", "notes": ["These charges' lowest forms are different centres, on unlike sites, along unlike axes or with their parts exchanged. So this level and its shifts hold only if the defect can move from one to the other.", "In r²SCAN it lies outside the gap."], "above_the_valence_band_eV": {"HSE06": 5.19, "DD-r²SCAN": 5.72, "r²SCAN": 4.37}, "growth_of_its_distance_from_the_valence_band_meV_per_GPa": {"HSE06": 18, "DD-r²SCAN": 15, "r²SCAN": 12}, "growth_of_its_distance_from_the_conduction_band_meV_per_GPa": {"HSE06": -13, "DD-r²SCAN": -12, "r²SCAN": -10}}], "agreement_of_the_methods": "Each of the defect's volumes and slopes has 3 methods. Of the 18 that aren't close to zero, they agree on every sign, and their range is a median 20% of the largest size. They agree on the order of the charges' volumes.", "series_in_HSE06": {"hydrostatic_pressure": {"volume_change_%": [-1.5, 0.0, 1.5], "pressure_GPa": [1.81, 0.0, -1.7], "band_gap_eV": [5.284, 5.28, 5.272], "charge_+1": {"change_in_formation_energy_meV": [-117, 0, 98], "the_same_at_the_conduction_band_meV": [-112, 0, 90], "mean_distance_from_Y_to_its_4_nearest_O_Å": [2.243, 2.247, 2.251]}, "charge_0": {"change_in_formation_energy_meV": [-156, 0, 146], "mean_distance_from_Y_to_its_4_nearest_O_Å": [2.255, 2.261, 2.269]}, "charge_-1": {"change_in_formation_energy_meV": [-128, 0, 113], "mean_distance_from_Y_to_its_4_nearest_O_Å": [2.272, 2.282, 2.293]}, "(+1/0)_between_different_centres_above_the_valence_band_eV": [0.515, 0.554, 0.602], "(0/-1)_between_different_centres_above_the_valence_band_eV": [5.222, 5.195, 5.162]}, "biaxial_strain_on_(0 0 1)": {"strain_%": [-2.0, -1.0, 0.0, 1.0, 2.0], "stress_GPa": [-5.24, -2.52, 0.0, 2.3, 4.39], "volume_change_per_unit_strain": 0.79, "band_gap_eV": [5.377, 5.353, 5.28, 5.163, 5.05], "rise_of_the_valence_top_beyond_its_mean_slope_meV": [62, 15, 0, 29, 56], "charge_+1": {"change_in_formation_energy_meV": [-191, -100, 0, 126, 225], "the_same_at_the_conduction_band_meV": [-94, -27, 0, 10, -5], "mean_distance_from_Y_to_its_4_nearest_O_Å": [2.222, 2.236, 2.247, 2.258, 2.279]}, "charge_0": {"change_in_formation_energy_meV": [-321, -153, 0, 135, 246], "mean_distance_from_Y_to_its_4_nearest_O_Å": [2.248, 2.254, 2.261, 2.274, 2.291]}, "charge_-1": {"change_in_formation_energy_meV": [-229, -88, 0, 21, 16], "mean_distance_from_Y_to_its_4_nearest_O_Å": [2.261, 2.268, 2.282, 2.297, 2.32]}, "(+1/0)_between_different_centres_above_the_valence_band_eV": [0.424, 0.501, 0.554, 0.563, 0.575], "(0/-1)_between_different_centres_above_the_valence_band_eV": [5.287, 5.26, 5.195, 5.08, 4.965]}, "uniaxial_stress_along_[1 0 0]_unless_another_is_named": {"strain_%": [-1.0, 0.0, 1.0], "stress_GPa": [-0.83, 0.0, 0.81], "volume_change_per_unit_strain": 0.13, "band_gap_eV": [5.257, 5.28, 5.249], "rise_of_the_valence_top_beyond_its_mean_slope_meV": [35, 0, 14], "charge_+1": {"direction": ["[1 0 0]", null, "[1 1 0]"], "change_in_formation_energy_meV": [10, 0, 20], "the_same_at_the_conduction_band_meV": [-13, 0, -11], "mean_distance_from_Y_to_its_4_nearest_O_Å": [2.248, 2.247, 2.255]}, "charge_0": {"direction": ["[1 0 0]", null, "[1 1 0]"], "change_in_formation_energy_meV": [-35, 0, 17], "mean_distance_from_Y_to_its_4_nearest_O_Å": [2.256, 2.261, 2.26]}, "charge_-1": {"direction": ["[1 0 0]", null, "[1 1 0]"], "change_in_formation_energy_meV": [-71, 0, -20], "mean_distance_from_Y_to_its_4_nearest_O_Å": [2.277, 2.282, 2.282]}, "(+1/0)_between_different_centres_above_the_valence_band_eV": [0.508, 0.554, 0.551], "(0/-1)_between_different_centres_above_the_valence_band_eV": [5.16, 5.195, 5.157]}}, "run_times": ["HSE06 relaxation and search for lower states of the perfect supercell, in the DFT code (120 atoms): 48 s on one H200.", "HSE06 relaxation and search for lower states, in the DFT code, 3 runs (120 atoms): 38 to 54 s each on one H100.", "HSE06 relaxations and searches for lower states under strain of the perfect supercell, in the DFT code, 4 runs (120 atoms): 49 to 87 s each on one H200.", "HSE06 relaxations and searches for lower states under strain, in the DFT code, 3 runs (120 atoms): 203 to 249 s each on one H100.", "DD-r²SCAN relaxation and search for lower states of the perfect supercell, in the DFT code (120 atoms): 39 s on one H200.", "DD-r²SCAN relaxation and search for lower states, in the DFT code, 3 runs (120 atoms): 45 to 69 s each on one H100.", "r²SCAN relaxation and search for lower states of the perfect supercell, in the DFT code (120 atoms): 177 s on 8 vCPUs (AMD EPYC).", "r²SCAN relaxation and search for lower states, in the DFT code, 3 runs (120 atoms): 463 to 535 s each on 8 vCPUs (AMD EPYC 9755)."]}